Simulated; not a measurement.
{"material": "R-3c NdAlO₃(10-11) on R-3m CdCl₂(0001)", "family": "junctions of semiconductors and insulators", "design": {"substrate": "CdCl2", "film": "NdAlO3", "fit": 1}, "method": "One abrupt interface between two stoichiometric slabs in vacuum, at 0 K, with the film strained to the substrate. Indices are on the axes of each space group's standard setting. Each crystal was relaxed beforehand in r²SCAN+rVV10 in VASP. The learned potential PET-MAD ranked its faces and endings, and with D3 chose the arrangement, and but for magnetic metals and some other magnets set the film's thinning and inner displacements and each slab's far face, which DFT holds as they are. r²SCAN+rVV10 in our DFT code (PAW, 480 eV, dipole correction) relaxed up to 6 Å on each side of the interface, and the same atoms of each slab alone, for up to three pairs of endings. The values are those of the pair with the highest work of separation less the cost of its two cuts, which is the potential's less what the bare slabs gain in DFT. Band edges are those of the unstrained bulk crystals in HSE06, plus any spin–orbit shift from r²SCAN in VASP, lined up by the atoms' potentials in each slab's middle, and followed to the interface along any field there.", "check_against_measurements": {"summary": "The valence offsets were compared with published measurements on 103 pairs, whatever face was measured, and the conduction offsets on 40, many of them derived from measured gaps. They were 0.91 and 0.93 eV off (root mean square). Half of the valence offsets were within 0.38 eV, but 19 missed by over 1 eV, and the worst by 3.9 eV. Sorted afterwards, those with a face that is said to be made neutral by a partly filled plane, or with a warning of a field, did no better than predicting no change, and those with a gap of over 6 eV were about 1.2 eV off. The work and the dipole are unchecked. About a fifth of the library was added after this comparison: most of its magnets, ordered alloys and semimetals, every crystal of over 24 atoms, and those with Pr, Nd or a noble gas.", "properties": {"valence offset": {"bar": "missed, with a mean error in a change of 0.92 eV, against a bar of 0.35 and 1.76 for predicting no change", "least_change_taken_as_resolved": "0.95 eV"}, "conduction offset": {"bar": "missed, with a mean error in a change of 0.70 eV, against a bar of 0.35 and 1.42 for predicting no change", "least_change_taken_as_resolved": "0.95 eV"}}}, "known_limit": "Our DFT code often warns that a k-mesh, which is shifted off Γ, lacks the crystal's symmetry. For 107 bulk crystals with that warning, the HSE06 gaps were within 0.1 eV of VASP's. Its effect on the slabs is untested.", "warnings": ["The 4f electrons of Nd are held in the core, as for a trivalent atom, by pslibrary's PAW files with an added f projector that was set by agreement with VASP.", "In real NdAlO₃, 4f levels can lie inside this gap, which may then be narrower by half an eV or more, and neither code has them.", "Nothing tests how far the two crystals would react in time, or whether this interface could be grown. Other faces, endings or oxygen contents can give very different values."], "caution": "Some of these results are doubtful; see the notes after them.", "substrate": {"formula": "CdCl2", "space_group": "R-3m", "lattice_lengths_A": [3.84, 3.84, 17.376], "face": "(0001)", "cells_in_the_ending": 1, "outer_planes_before_relaxing": "Cl, Cd at 1.4 Å, Cl at 2.9 Å", "on_the_relaxed_bare_face": "each element's outermost atom lies at a depth of 0.0 Å for Cl and 1.4 Å for Cd", "hse06_gap_eV": 4.86, "r2scan_rvv10_gap_without_spin_orbit_coupling_eV": 4.06, "spin_orbit_coupling_included": true, "bare_ionisation_energy_eV": 8.77, "bare_electron_affinity_eV": 3.91}, "film": {"formula": "NdAlO3", "space_group": "R-3c", "lattice_lengths_A": [5.316, 5.316, 12.875], "face": "(10-11)", "cells_in_the_ending": 2, "outer_planes_before_relaxing": "NdO₃, Al₂ at 1.1 Å, Nd₂O₄ at 2.1 Å, O₂ at 2.4 Å", "on_the_relaxed_bare_face": "each element's outermost atom lies at a depth of 0.0 Å for O, 0.2 Å for Nd and 1.5 Å for Al", "note": "The lattice lengths are the unstrained crystal's, and the bare levels the strained film's.", "hse06_gap_eV": 5.68, "r2scan_rvv10_gap_without_spin_orbit_coupling_eV": 4.71, "spin_orbit_coupling_included": true, "bare_ionisation_energy_eV": 7.16, "bare_electron_affinity_eV": 1.49}, "fit": "4 cells of NdAlO₃(10-11) on 7 of CdCl₂(0001), with [1-210] along [41-50], in 89.4 Å² and 264 atoms; the film is strained by −3.5% and −4.5% in the plane and +1.8% along its normal", "values": {"valence_offset_eV": 1.84, "conduction_offset_eV": 2.65, "work_of_separation_J_per_m2": 0.29, "shortest_distance_across_A": 3.02, "interface_dipole_eV": 0.23, "alignment": "staggered (type II), with the lower conduction edge in CdCl₂ and the higher valence edge in NdAlO₃"}, "standard_errors": {}, "definitions": {"valence_offset_eV": "The film's valence edge less the substrate's.", "conduction_offset_eV": "The film's conduction edge less the substrate's.", "work_of_separation_J_per_m2": "The energy to part the interface into two relaxed slabs, with the film still strained.", "shortest_distance_across_A": "The shortest distance between an atom of the substrate and one of the film.", "interface_dipole_eV": "How far joining raises the film's levels against the substrate's, from where a common vacuum level puts them."}, "search": ["the learned potential PET-MAD, with D3's dispersion, relaxed 32 placings, and has a work of separation of 0.43 J/m² for this one", "CdCl₂ ends, before relaxing and in one cell of its face, in Cl, Cd at 1.4 Å, Cl at 2.9 Å", "NdAlO₃(10-11) is made neutral by a partly filled outer plane, and ends, before relaxing and in 2 cells of its face, in NdO₃, Al₂ at 1.1 Å, Nd₂O₄ at 2.1 Å, O₂ at 2.4 Å", "the potential has no spin, and was given La in place of Nd"], "other_endings": [], "bonding": "shortest distance across 3.02 Å (Nd–Cl, the film's atom first); contacts within 1.17 times their covalent radii and 0.7 Å of both atoms' shortest: Nd–Cl 2.2 per nm² at 3.02–3.11 Å", "structure": {"cell_A": [[-1.92, 9.977, 0.0], [-7.68, -6.651, 0.0], [0.0, 0.0, 57.6]], "symbols": "Cl Cd Cl Cl Cd Cl Cl Cd Cl Cl Cd Cl Cl Cd Cl Cl Cd Cl Cl Cd Cl Cl Cd Cl Cl Cd Cl Cl Cd Cl Cl Cd Cl Cl Cd Cl Cl Cd Cl Cl Cd Cl Cl Cd Cl Cl Cd Cl Cl Cd Cl Cl Cd Cl Cl Cd Cl Cl Cd Cl Cl Cd Cl Cl Cd Cl Cl Cd Cl Cl Cd Cl Cl Cd Cl Cl Cd Cl Cl Cd Cl Cl Cd Cl Nd O O O Al Al O O Nd O Nd O O O Al Al O O Nd O Nd O O O Al Al O O Nd O Nd O O O Al Al O O Nd O Nd O O O Al Al O O Nd O Nd O O O Al Al O O Nd O Nd O O O Al Al O O Nd O Nd O O O Al Al O O Nd O Nd O O O Al Al O O O Nd Nd O O O Al Al O O Nd O Nd O O O Al Al O O Nd O Nd O O O Al Al O O Nd O Nd O O O Al Al O O Nd O Nd O O O Al Al O O Nd O Nd O O O Al Al O O Nd O Nd O O O Al Al O O Nd O Nd O O O Al Al O O Nd O Nd O O O Al Al O O O Nd", "substrate_atoms": 84, "positions_from_the_learned_potential_A": [[-3.84, -2.22, 6.95], [-3.84, -0.0, 8.39], [-5.76, -1.11, 9.83], [-3.84, -0.0, 12.79], [-5.76, -1.11, 14.23], [-3.84, -2.22, 15.67], [-5.76, -1.11, 18.58], [-3.84, -2.22, 20.02], [-3.84, -0.0, 21.46], [-3.75, -2.18, 24.44], [-5.69, -3.38, 25.65], [-5.83, -1.14, 27.14], [-5.76, 1.11, 6.95], [-5.76, 3.32, 8.39], [-7.68, 2.22, 9.83], [-5.76, 3.33, 12.79], [-7.68, 2.22, 14.23], [-5.76, 1.11, 15.67], [-7.68, 2.22, 18.58], [-5.76, 1.11, 20.02], [-5.76, 3.33, 21.46], [-5.67, 1.12, 24.41], [-7.67, -0.06, 25.56], [-7.68, 2.19, 27.13], [-1.92, 1.11, 6.95], [-1.92, 3.32, 8.39], [-3.84, 2.22, 9.83], [-1.92, 3.33, 12.79], [-3.84, 2.22, 14.23], [-1.92, 1.11, 15.67], [-3.84, 2.22, 18.58], [-1.92, 1.11, 20.02], [-1.92, 3.33, 21.46], [-1.92, 1.16, 24.4], [-3.77, 0.01, 25.88], [-3.8, 2.2, 27.33], [-3.84, 4.43, 6.95], [-3.84, 6.65, 8.39], [-5.76, 5.54, 9.83], [-3.84, 6.65, 12.79], [-5.76, 5.54, 14.23], [-3.84, 4.43, 15.67], [-5.76, 5.54, 18.58], [-3.84, 4.43, 20.02], [-3.84, 6.65, 21.46], [-3.75, 4.49, 24.49], [-5.65, 3.34, 25.83], [-5.79, 5.55, 27.28], [-7.68, 4.43, 6.95], [-5.76, -3.33, 8.39], [-7.68, -4.43, 9.83], [-5.76, -3.33, 12.79], [-7.68, -4.43, 14.23], [-7.68, 4.43, 15.67], [-7.68, -4.43, 18.58], [-7.68, 4.43, 20.02], [-5.76, -3.33, 21.46], [-7.6, 4.36, 24.34], [-0.01, 0.01, 25.66], [-7.57, -4.46, 27.26], [-7.68, -2.22, 6.95], [-7.68, -0.0, 8.39], [-1.92, 5.54, 9.83], [-7.68, -0.0, 12.79], [-1.92, 5.54, 14.23], [-7.68, -2.22, 15.67], [-1.92, 5.54, 18.58], [-7.68, -2.22, 20.02], [-7.68, -0.0, 21.46], [-7.69, -2.33, 24.34], [-1.88, 3.31, 25.92], [-1.76, 5.55, 27.34], [-1.92, 7.76, 6.95], [-0.0, -0.0, 8.39], [-1.92, -1.11, 9.83], [-0.0, -0.0, 12.79], [-1.92, -1.11, 14.23], [-1.92, 7.76, 15.67], [-1.92, -1.11, 18.58], [-1.92, 7.76, 20.02], [-0.0, -0.0, 21.46], [-1.96, 7.72, 24.37], [-3.81, 6.66, 25.96], [-1.82, -1.07, 27.3], [-3.17, 1.16, 50.46], [-3.65, 3.74, 50.18], [-1.27, 2.53, 50.05], [-6.33, 5.72, 50.65], [-5.95, 0.75, 49.07], [-2.14, 3.84, 49.14], [-3.04, 5.31, 48.31], [-6.9, 1.93, 48.25], [-7.9, -4.82, 48.13], [-4.44, 1.07, 48.19], [-4.98, 3.51, 48.1], [-8.41, -2.24, 48.14], [-2.66, 2.79, 47.78], [-7.38, 4.41, 48.04], [-3.05, 1.25, 46.97], [-7.89, 2.93, 47.07], [-4.49, 4.73, 46.06], [-8.35, 1.46, 46.02], [-5.97, 0.69, 45.85], [-2.6, 6.43, 45.8], [-2.08, 4.03, 45.84], [-6.44, 3.14, 45.86], [-4.07, 2.21, 45.74], [-8.82, 3.95, 45.79], [-7.85, -4.83, 44.77], [-4.98, 3.48, 44.77], [-5.89, 4.71, 43.74], [-1.09, 3.05, 43.74], [-3.06, 1.29, 43.64], [-7.34, 0.5, 43.71], [-7.86, 2.95, 43.64], [-3.5, 3.83, 43.71], [-5.45, 2.21, 43.47], [-1.61, 5.53, 43.47], [-5.94, 0.72, 42.54], [-2.1, 4.05, 42.54], [-7.39, 4.22, 41.61], [-2.59, 2.56, 41.61], [-7.86, -4.83, 41.43], [-5.5, 5.93, 41.36], [-4.98, 3.48, 41.43], [-8.38, -2.39, 41.36], [-6.94, 1.72, 41.33], [-3.1, 5.05, 41.33], [-3.04, 1.28, 40.33], [-7.84, 2.94, 40.33], [-6.82, -5.81, 39.33], [-3.94, 2.5, 39.33], [-5.91, 0.74, 39.23], [-1.55, 1.61, 39.3], [-2.07, 4.06, 39.23], [-6.35, 3.28, 39.3], [-8.3, 1.66, 39.05], [-4.46, 4.98, 39.05], [-7.83, -4.82, 38.12], [-4.95, 3.5, 38.12], [-1.6, 5.34, 37.19], [-5.44, 2.01, 37.19], [-3.03, 1.27, 37.02], [-6.43, -4.6, 36.94], [-7.83, 2.93, 37.02], [-3.55, 3.72, 36.94], [-1.15, 2.84, 36.91], [-5.95, 4.5, 36.91], [-5.92, 0.75, 35.86], [-2.08, 4.07, 35.87], [-3.05, 5.29, 34.91], [-6.86, 2.04, 35.01], [-7.84, -4.79, 34.82], [-4.46, 1.11, 34.78], [-4.93, 3.53, 34.79], [-8.31, -2.19, 34.82], [-2.55, 2.79, 34.61], [-7.38, 4.5, 34.58], [-2.98, 1.3, 33.58], [-7.8, 2.95, 33.68], [-4.4, 4.77, 32.63], [-8.17, 1.39, 32.88], [-5.87, 0.64, 32.37], [-2.4, 6.43, 32.56], [-1.99, 4.04, 32.51], [-6.33, 3.09, 32.61], [-3.91, 2.24, 32.29], [-8.73, 3.88, 32.26], [-8.71, 0.38, 31.51], [-4.92, 3.45, 31.61], [-5.62, 3.56, 30.08], [-0.97, 3.32, 30.61], [-7.26, 0.54, 30.41], [-7.78, 3.04, 30.01], [-4.13, 6.15, 50.46], [-2.69, -1.25, 50.18], [-2.23, 7.52, 50.05], [-5.37, 0.73, 50.65], [-4.99, -4.24, 49.07], [-3.1, 8.83, 49.14], [-2.08, 0.32, 48.31], [-5.94, -3.06, 48.25], [-8.86, 0.17, 48.13], [-5.4, 6.05, 48.19], [-4.02, -1.48, 48.1], [-9.37, 2.74, 48.14], [-3.62, 7.78, 47.78], [-6.42, -0.58, 48.04], [-4.01, 6.24, 46.97], [-6.93, -2.06, 47.07], [-3.53, -0.26, 46.06], [-7.39, -3.53, 46.02], [-5.01, -4.3, 45.85], [-1.64, 1.45, 45.8], [-1.12, -0.96, 45.84], [-5.48, -1.85, 45.86], [-5.03, 7.2, 45.74], [-7.86, -1.04, 45.79], [-8.81, 0.16, 44.77], [-4.02, -1.51, 44.77], [-4.93, -0.28, 43.74], [-2.05, 8.04, 43.74], [-4.02, 6.28, 43.64], [-6.38, -4.49, 43.71], [-6.9, -2.04, 43.64], [-2.54, -1.16, 43.71], [-4.49, -2.78, 43.47], [-0.65, 0.54, 43.47], [-4.98, -4.27, 42.54], [-1.14, -0.94, 42.54], [-6.43, -0.76, 41.61], [-3.55, 7.55, 41.61], [-8.82, 0.16, 41.43], [-4.54, 0.94, 41.36], [-4.02, -1.51, 41.43], [-9.34, 2.6, 41.36], [-5.98, -3.27, 41.33], [-2.14, 0.06, 41.33], [-4.0, 6.27, 40.33], [-6.88, -2.05, 40.33], [-7.78, -0.83, 39.33], [-2.98, -2.49, 39.33], [-4.95, -4.25, 39.23], [-2.51, 6.6, 39.3], [-1.11, -0.92, 39.23], [-5.39, -1.71, 39.3], [-7.34, -3.33, 39.05], [-3.5, -0.0, 39.05], [-8.79, 0.17, 38.12], [-3.99, -1.49, 38.12], [-0.64, 0.35, 37.19], [-4.48, -2.98, 37.19], [-3.99, 6.26, 37.02], [-7.39, 0.39, 36.94], [-6.87, -2.05, 37.02], [-2.59, -1.27, 36.94], [-2.11, 7.82, 36.91], [-4.99, -0.49, 36.91], [-4.96, -4.24, 35.87], [-1.12, -0.92, 35.87], [-2.08, 0.3, 34.92], [-5.9, -2.95, 35.01], [-8.8, 0.2, 34.81], [-5.43, 6.09, 34.76], [-3.98, -1.45, 34.81], [-9.27, 2.78, 34.82], [-3.52, 7.77, 34.61], [-6.42, -0.48, 34.57], [-3.94, 6.28, 33.56], [-6.85, -2.02, 33.69], [-3.43, -0.22, 32.67], [-7.23, -3.59, 32.91], [-6.84, 5.66, 32.47], [-1.45, 1.45, 32.55], [-2.95, 9.04, 32.52], [-5.34, -1.92, 32.68], [-4.85, 7.23, 32.25], [-7.75, -1.12, 32.24], [-7.73, -4.6, 31.53], [-3.97, -1.53, 31.64], [-4.76, -1.21, 30.18], [-1.95, 8.32, 30.62], [-6.24, -4.4, 30.47], [-6.85, -1.96, 29.93]], "relaxed_positions_A": [[-3.84, -2.22, 6.95], [-3.84, -0.0, 8.39], [-5.76, -1.11, 9.83], [-3.84, 0.0, 12.79], [-5.76, -1.11, 14.23], [-3.84, -2.22, 15.67], [-5.76, -1.11, 18.58], [-3.84, -2.22, 20.02], [-3.84, 0.0, 21.46], [-3.81, -2.15, 24.52], [-5.75, -3.36, 25.79], [-5.91, -1.13, 27.25], [-5.76, 1.11, 6.95], [-5.76, 3.32, 8.39], [-7.68, 2.22, 9.83], [-5.76, 3.33, 12.79], [-7.68, 2.22, 14.23], [-5.76, 1.11, 15.67], [-7.68, 2.22, 18.58], [-5.76, 1.11, 20.02], [-5.76, 3.33, 21.46], [-5.72, 1.15, 24.53], [-7.72, -0.03, 25.72], [-7.74, 2.22, 27.27], [-1.92, 1.11, 6.95], [-1.92, 3.32, 8.39], [-3.84, 2.22, 9.83], [-1.92, 3.33, 12.79], [-3.84, 2.22, 14.23], [-1.92, 1.11, 15.67], [-3.84, 2.22, 18.58], [-1.92, 1.11, 20.02], [-1.92, 3.33, 21.46], [-1.97, 1.15, 24.47], [-3.83, 0.02, 26.05], [-3.82, 2.21, 27.44], [-3.84, 4.43, 6.95], [-3.84, 6.65, 8.39], [-5.76, 5.54, 9.83], [-3.84, 6.65, 12.79], [-5.76, 5.54, 14.23], [-3.84, 4.43, 15.67], [-5.76, 5.54, 18.58], [-3.84, 4.43, 20.02], [-3.84, 6.65, 21.46], [-3.82, 4.48, 24.57], [-5.7, 3.36, 26.05], [-5.82, 5.61, 27.38], [-7.68, 4.43, 6.95], [-5.76, -3.33, 8.39], [-7.68, -4.43, 9.83], [-5.76, -3.33, 12.79], [-7.68, -4.43, 14.23], [-7.68, 4.43, 15.67], [-7.68, -4.43, 18.58], [-7.68, 4.43, 20.02], [-5.76, -3.33, 21.46], [-7.63, 4.38, 24.45], [-0.04, 0.03, 25.79], [-7.63, -4.44, 27.32], [-7.68, -2.22, 6.95], [-7.68, -0.0, 8.39], [-1.92, 5.54, 9.83], [-7.68, 0.0, 12.79], [-1.92, 5.54, 14.23], [-7.68, -2.22, 15.67], [-1.92, 5.54, 18.58], [-7.68, -2.22, 20.02], [-7.68, 0.0, 21.46], [-7.73, -2.29, 24.41], [-1.93, 3.33, 26.01], [-1.84, 5.57, 27.39], [-1.92, 7.76, 6.95], [-0.0, -0.0, 8.39], [-1.92, -1.11, 9.83], [0.0, 0.0, 12.79], [-1.92, -1.11, 14.23], [-1.92, 7.76, 15.67], [-1.92, -1.11, 18.58], [-1.92, 7.76, 20.02], [0.0, 0.0, 21.46], [-1.98, 7.74, 24.45], [-3.85, 6.68, 26.06], [-1.86, -1.06, 27.39], [-3.16, 1.14, 50.35], [-3.64, 3.71, 50.06], [-1.26, 2.51, 49.93], [-6.32, 5.7, 50.53], [-5.94, 0.72, 48.95], [-2.13, 3.82, 49.02], [-3.03, 5.28, 48.19], [-6.89, 1.9, 48.13], [-7.89, -4.84, 48.01], [-4.44, 1.04, 48.07], [-4.97, 3.48, 47.99], [-8.4, -2.27, 48.02], [-2.65, 2.77, 47.66], [-7.38, 4.38, 47.92], [-3.05, 1.22, 46.85], [-7.89, 2.9, 46.95], [-4.48, 4.71, 45.94], [-8.34, 1.43, 45.9], [-5.96, 0.67, 45.73], [-2.59, 6.41, 45.68], [-2.07, 4.01, 45.72], [-6.44, 3.12, 45.74], [-4.07, 2.19, 45.62], [-8.81, 3.93, 45.67], [-7.85, -4.85, 44.65], [-4.97, 3.45, 44.65], [-5.89, 4.69, 43.62], [-1.09, 3.02, 43.62], [-3.06, 1.26, 43.53], [-7.33, 0.48, 43.6], [-7.86, 2.93, 43.53], [-3.49, 3.8, 43.6], [-5.44, 2.18, 43.35], [-1.6, 5.51, 43.35], [-5.93, 0.7, 42.42], [-2.09, 4.02, 42.42], [-7.39, 4.2, 41.49], [-2.59, 2.54, 41.49], [-7.85, -4.86, 41.31], [-5.5, 5.9, 41.24], [-4.97, 3.46, 41.31], [-8.38, -2.41, 41.24], [-6.94, 1.7, 41.21], [-3.1, 5.02, 41.21], [-3.04, 1.26, 40.21], [-7.84, 2.92, 40.21], [-6.82, -5.84, 39.21], [-3.94, 2.48, 39.21], [-5.91, 0.72, 39.11], [-1.54, 1.59, 39.18], [-2.07, 4.04, 39.11], [-6.34, 3.25, 39.18], [-8.29, 1.63, 38.93], [-4.45, 4.96, 38.93], [-7.82, -4.84, 38.0], [-4.94, 3.47, 38.0], [-1.6, 5.31, 37.07], [-5.44, 1.99, 37.07], [-3.02, 1.25, 36.9], [-6.43, -4.62, 36.82], [-7.82, 2.91, 36.9], [-3.55, 3.69, 36.82], [-1.15, 2.81, 36.79], [-5.95, 4.47, 36.79], [-5.9, 0.75, 35.78], [-2.07, 4.06, 35.78], [-3.04, 5.31, 34.85], [-6.82, 2.06, 34.9], [-7.84, -4.81, 34.75], [-4.44, 1.13, 34.7], [-4.91, 3.53, 34.73], [-8.29, -2.17, 34.74], [-2.53, 2.82, 34.47], [-7.35, 4.52, 34.44], [-2.97, 1.29, 33.49], [-7.8, 2.96, 33.6], [-4.41, 4.72, 32.61], [-8.19, 1.38, 32.84], [-5.86, 0.68, 32.42], [-2.39, 6.39, 32.5], [-1.98, 4.03, 32.46], [-6.37, 3.08, 32.42], [-3.92, 2.21, 32.21], [-8.74, 3.86, 32.2], [-8.7, 0.36, 31.46], [-4.89, 3.44, 31.5], [-5.53, 3.58, 29.95], [-0.96, 3.3, 30.56], [-7.18, 0.55, 30.43], [-7.71, 3.04, 30.18], [-4.12, 6.13, 50.35], [-2.68, -1.27, 50.06], [-2.22, 7.5, 49.93], [-5.36, 0.71, 50.53], [-4.98, -4.27, 48.95], [-3.1, 8.8, 49.02], [-2.07, 0.29, 48.19], [-5.93, -3.09, 48.13], [-8.85, 0.15, 48.01], [-5.4, 6.03, 48.07], [-4.01, -1.5, 47.99], [-9.36, 2.72, 48.02], [-3.61, 7.76, 47.66], [-6.42, -0.6, 47.92], [-4.01, 6.21, 46.85], [-6.93, -2.09, 46.95], [-3.52, -0.28, 45.94], [-7.38, -3.56, 45.9], [-5.0, -4.32, 45.73], [-1.63, 1.42, 45.68], [-1.11, -0.98, 45.72], [-5.48, -1.87, 45.74], [-5.03, 7.18, 45.62], [-7.85, -1.06, 45.67], [-8.81, 0.13, 44.65], [-4.01, -1.54, 44.65], [-4.93, -0.3, 43.62], [-2.05, 8.01, 43.62], [-4.02, 6.25, 43.53], [-6.37, -4.51, 43.6], [-6.9, -2.06, 43.53], [-2.53, -1.19, 43.6], [-4.48, -2.81, 43.35], [-0.64, 0.52, 43.35], [-4.97, -4.29, 42.42], [-1.13, -0.97, 42.42], [-6.43, -0.79, 41.49], [-3.55, 7.53, 41.49], [-8.81, 0.13, 41.31], [-4.54, 0.92, 41.24], [-4.01, -1.53, 41.31], [-9.34, 2.58, 41.24], [-5.98, -3.29, 41.21], [-2.14, 0.03, 41.21], [-4.0, 6.24, 40.21], [-6.88, -2.07, 40.21], [-7.78, -0.85, 39.21], [-2.98, -2.51, 39.21], [-4.95, -4.27, 39.11], [-2.5, 6.58, 39.18], [-1.11, -0.95, 39.11], [-5.38, -1.74, 39.18], [-7.33, -3.35, 38.93], [-3.49, -0.03, 38.93], [-8.78, 0.15, 38.0], [-3.98, -1.51, 38.0], [-0.64, 0.33, 37.07], [-4.48, -3.0, 37.07], [-3.98, 6.24, 36.9], [-7.39, 0.37, 36.82], [-6.86, -2.08, 36.9], [-2.59, -1.3, 36.82], [-2.11, 7.8, 36.79], [-4.99, -0.51, 36.79], [-4.94, -4.24, 35.78], [-1.11, -0.93, 35.79], [-2.07, 0.33, 34.85], [-5.87, -2.93, 34.9], [-8.8, 0.19, 34.75], [-5.4, 6.12, 34.69], [-3.95, -1.46, 34.74], [-9.25, 2.81, 34.74], [-3.5, 7.8, 34.47], [-6.39, -0.46, 34.43], [-3.93, 6.27, 33.49], [-6.84, -2.03, 33.6], [-3.44, -0.27, 32.63], [-7.23, -3.61, 32.85], [-6.82, 5.68, 32.45], [-1.44, 1.41, 32.49], [-2.94, 9.03, 32.47], [-5.4, -1.92, 32.45], [-4.87, 7.2, 32.2], [-7.77, -1.14, 32.17], [-7.73, -4.62, 31.46], [-3.93, -1.55, 31.53], [-4.57, -1.34, 29.99], [-1.93, 8.29, 30.57], [-6.2, -4.43, 30.45], [-6.75, -1.94, 30.14]], "largest_force_eV_per_A": 0.077}, "notes_on_the_results": {"warnings": ["In the slab of NdAlO₃, the elements' potentials have shifted from the bulk's by amounts that differ by 0.37 eV, and their mean places its edges.", "NdAlO₃'s bare levels, and so the dipole, are those of its partly filled plane, and may be far from a real surface's. So may the line-up, where the crystals hardly bond.", "The joined cell has rearranged, moving an atom of O in NdAlO₃ by 1.2 Å, and another search could end elsewhere.", "Alone, the slab of NdAlO₃ has rearranged, moving an atom of O by 1.3 Å, much as in the joined cell. Its bare levels are that slab's, and the work is measured against it."]}, "run_times": ["structure search with the learned potential PET-MAD and D3 (264 atoms): 1,265 s on 16 vCPUs (AMD EPYC).", "r²SCAN+rVV10 potentials and edges of a bulk crystal in our DFT code, 2 runs (3 to 10 atoms): 5 s each on 16 vCPUs (AMD EPYC).", "HSE06 band edges of a bulk crystal in our DFT code (3 atoms): 5 s on 16 vCPUs (AMD EPYC).", "HSE06 band edges of a bulk crystal in our DFT code (10 atoms): 22 s on 16 vCPUs (AMD EPYC).", "r²SCAN+rVV10 relaxation of a slab in our DFT code, 3 runs (84 to 264 atoms): 30 to 1,927 s each on 16 vCPUs (AMD EPYC).", "r²SCAN+rVV10 single point of a slab in our DFT code (264 atoms): 1,364 s on 60 vCPUs (Intel Xeon).", "r²SCAN+rVV10 single point of a slab in our DFT code, 2 runs (84 to 180 atoms): 56 to 214 s each on 16 vCPUs (AMD EPYC, Intel Xeon)."]}